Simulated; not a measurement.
{"material": "P6₃/m Ca₅P₃O₁₂F(10-11) on P4mm PbTiO₃(100)", "family": "junctions of semiconductors and insulators", "design": {"substrate": "PbTiO3", "film": "Ca5P3O12F", "fit": 1}, "method": "One abrupt interface between two stoichiometric slabs in vacuum, at 0 K, with the film strained to the substrate. Indices are on the axes of each space group's standard setting. Each crystal was relaxed beforehand in r²SCAN+rVV10 in VASP. The learned potential PET-MAD ranked its faces and endings, and with D3 chose the arrangement, and but for magnetic metals and some other magnets set the film's thinning and inner displacements and each slab's far face, which DFT holds as they are. r²SCAN+rVV10 in our DFT code (PAW, 480 eV, dipole correction) relaxed up to 6 Å on each side of the interface, and the same atoms of each slab alone, for up to three pairs of endings. The values are those of the pair with the highest work of separation less the cost of its two cuts, which is the potential's less what the bare slabs gain in DFT. Band edges are those of the unstrained bulk crystals in HSE06, plus any spin–orbit shift from r²SCAN in VASP, lined up by the atoms' potentials in each slab's middle, and followed to the interface along any field there.", "check_against_measurements": {"summary": "The valence offsets were compared with published measurements on 103 pairs, whatever face was measured, and the conduction offsets on 40, many of them derived from measured gaps. They were 0.91 and 0.93 eV off (root mean square). Half of the valence offsets were within 0.38 eV, but 19 missed by over 1 eV, and the worst by 3.9 eV. Sorted afterwards, those with a face that is said to be made neutral by a partly filled plane, or with a warning of a field, did no better than predicting no change, and those with a gap of over 6 eV were about 1.2 eV off. The work and the dipole are unchecked. About a fifth of the library was added after this comparison: most of its magnets, ordered alloys and semimetals, every crystal of over 24 atoms, and those with Pr, Nd or a noble gas.", "properties": {"valence offset": {"bar": "missed, with a mean error in a change of 0.92 eV, against a bar of 0.35 and 1.76 for predicting no change", "least_change_taken_as_resolved": "0.95 eV"}, "conduction offset": {"bar": "missed, with a mean error in a change of 0.70 eV, against a bar of 0.35 and 1.42 for predicting no change", "least_change_taken_as_resolved": "0.95 eV"}}}, "warnings": ["Only those faces of Ca₅P₃O₁₂F that have small cells were tried, so it may have one of lower energy.", "Nothing tests how far the two crystals would react in time, or whether this interface could be grown. Other faces, endings or oxygen contents can give very different values."], "caution": "Some of these results are doubtful; see the notes after them.", "substrate": {"formula": "PbTiO3", "space_group": "P4mm", "lattice_lengths_A": [3.895, 3.895, 4.133], "face": "(100)", "cells_in_the_ending": 1, "outer_planes_before_relaxing": "TiO₂, PbO at 1.9 Å", "on_the_relaxed_bare_face": "each element's outermost atom lies at a depth of 0.0 Å for O, 0.2 Å for Ti and 1.7 Å for Pb", "hse06_gap_eV": 2.86, "r2scan_rvv10_gap_without_spin_orbit_coupling_eV": 2.0, "spin_orbit_coupling_included": true, "bare_ionisation_energy_eV": 6.21, "bare_electron_affinity_eV": 3.35}, "film": {"formula": "Ca5P3O12F", "space_group": "P6_3/m", "lattice_lengths_A": [9.32, 9.32, 6.859], "face": "(10-11)", "cells_in_the_ending": 1, "outer_planes_before_relaxing": "O, Ca at 0.4 Å, O₂ at 0.9 Å, CaPO at 1.3 Å (the cut goes through a plane of Ca₂, and leaves it partly filled, with Ca)", "on_the_relaxed_bare_face": "each element's outermost atom lies at a depth of 0.0 Å for O, 0.7 Å for Ca, 1.1 Å for F and 1.2 Å for P", "note": "The lattice lengths are the unstrained crystal's, and the bare levels the strained film's.", "hse06_gap_eV": 7.54, "r2scan_rvv10_gap_without_spin_orbit_coupling_eV": 6.38, "spin_orbit_coupling_included": false, "bare_ionisation_energy_eV": 7.42, "bare_electron_affinity_eV": -0.12}, "fit": "1 cell of Ca₅P₃O₁₂F(10-11) on 6 of PbTiO₃(100), with [1-210] along [012], in 96.6 Å² and 318 atoms; the film is strained by +1.1% and −3.2% in the plane and +1.0% along its normal", "values": {"valence_offset_eV": -1.36, "conduction_offset_eV": 3.32, "work_of_separation_J_per_m2": 1.1, "shortest_distance_across_A": 1.98, "interface_dipole_eV": -0.15, "alignment": "straddling (type I), with the lower conduction edge in PbTiO₃ and the higher valence edge in PbTiO₃"}, "standard_errors": {}, "definitions": {"valence_offset_eV": "The film's valence edge less the substrate's.", "conduction_offset_eV": "The film's conduction edge less the substrate's.", "work_of_separation_J_per_m2": "The energy to part the interface into two relaxed slabs, with the film still strained.", "shortest_distance_across_A": "The shortest distance between an atom of the substrate and one of the film.", "interface_dipole_eV": "How far joining raises the film's levels against the substrate's, from where a common vacuum level puts them."}, "search": ["the learned potential PET-MAD, with D3's dispersion, relaxed 32 placings of 2 pairs of endings, and has a work of separation of 1.16 J/m² for this one", "PbTiO₃ ends, before relaxing and in one cell of its face, in TiO₂, PbO at 1.9 Å", "Ca₅P₃O₁₂F ends, before relaxing and in one cell of its face, in O, Ca at 0.4 Å, O₂ at 0.9 Å, CaPO at 1.3 Å (the cut goes through a plane of Ca₂, and leaves it partly filled, with Ca)"], "other_endings": ["in the same DFT with PbTiO₃ ending in PbO, TiO₂ at 1.9 Å, which ranks 0.63 J/m² behind: valence offset −2.38 eV, conduction offset +2.31 eV, dipole −0.09 eV and work of separation 0.48 J/m², with a bare ionisation energy of 5.13 eV for PbTiO₃ and Ca–O nearest across (its joined cell's furthest atom, of O, moved 0.59 Å; less sure, for a rearranged bare slab)"], "bonding": "shortest distance across 1.98 Å (O–Ti, the film's atom first); contacts within 1.17 times their covalent radii and 0.7 Å of both atoms' shortest: O–Ti 3.1 per nm² at 1.98–2.08 Å, F–Ti 1.0 per nm² at 2.03 Å, Ca–O 6.2 per nm² at 2.27–2.61 Å", "structure": {"cell_A": [[3.895, 8.266, 0.0], [-7.791, 8.266, 0.0], [0.0, 0.0, 53.76]], "symbols": "Pb O Ti O O Pb O Ti O O Pb O Ti O O Pb O Ti O O Pb O Ti O O Pb O Ti O O Pb O Ti O O Pb O Ti O O Pb O Ti O O Pb O Ti O O Pb O Ti O O Pb O Ti O O Pb O Ti O O Pb O Ti O O Pb O Ti O O Pb O Ti O O Pb O Ti O O Pb O Ti O O Pb O Ti O O Pb O Ti O O Pb O Ti O O Pb O Ti O O Pb O Ti O O Pb O Ti O O Pb O Ti O O Pb O Ti O O Pb O Ti O O Pb O Ti O O Pb O Ti O O Pb O Ti O O O Ca O O P O Ca Ca F O O P O O O Ca O O P O Ca Ca O P O O Ca O O O P O O F Ca Ca O P O O O Ca Ca O O O P O Ca Ca F O O P O O O Ca O O P O Ca Ca O P O O Ca O O O P O O F Ca Ca O P O O O Ca Ca O O O P O Ca Ca F O O P O O O Ca O O P O Ca Ca O P O O Ca O O O P O O F Ca Ca O P O O O Ca Ca O O O P O Ca Ca F O O P O O O Ca O O P O Ca Ca O P O O Ca O O O P O O F Ca Ca O P O O Ca O", "substrate_atoms": 150, "positions_from_the_learned_potential_A": [[0.01, 12.23, 6.52], [-1.95, 6.71, 6.51], [-1.94, 6.35, 8.36], [-1.95, 4.57, 8.37], [-3.9, 6.71, 8.39], [0.01, 12.38, 10.39], [-1.95, 6.69, 10.36], [-1.95, 6.36, 12.3], [-1.95, 4.58, 12.3], [-3.9, 6.68, 12.3], [-3.9, 4.15, 14.24], [-1.95, 6.68, 14.24], [-1.95, 6.36, 16.19], [-1.95, 4.58, 16.19], [-3.9, 6.68, 16.19], [-3.9, 4.15, 18.14], [-1.95, 6.68, 18.14], [-1.98, 6.35, 20.1], [-1.92, 4.58, 20.04], [-3.92, 6.67, 20.08], [-0.12, 12.49, 22.46], [-2.07, 6.61, 22.02], [-1.79, 6.36, 23.99], [-2.18, 4.54, 24.06], [-3.97, 6.6, 23.89], [-3.89, 8.09, 6.52], [-1.95, 10.85, 6.51], [-1.94, 10.48, 8.36], [-1.95, 8.7, 8.37], [-3.9, 10.84, 8.39], [-3.89, 8.25, 10.39], [-1.95, 10.82, 10.36], [-1.95, 10.5, 12.3], [-1.95, 8.71, 12.3], [-3.9, 10.81, 12.3], [-3.9, 8.28, 14.24], [-1.95, 10.81, 14.24], [-1.95, 10.5, 16.19], [-1.95, 8.71, 16.19], [-3.9, 10.81, 16.19], [-3.9, 8.28, 18.14], [-1.95, 10.81, 18.14], [-1.94, 10.49, 20.11], [-1.93, 8.71, 20.11], [-3.89, 10.8, 20.04], [-3.88, 8.19, 22.12], [-2.03, 10.71, 22.09], [-2.02, 10.24, 23.99], [-1.85, 8.46, 23.99], [-3.91, 10.7, 24.02], [-3.89, 12.23, 6.52], [-5.85, 6.71, 6.51], [-5.84, 6.35, 8.36], [-1.95, 12.84, 8.37], [-3.9, 14.98, 8.39], [-3.89, 12.38, 10.39], [-5.85, 6.69, 10.36], [-5.84, 6.36, 12.3], [-1.95, 12.84, 12.3], [-3.9, 14.94, 12.3], [-3.9, 12.41, 14.24], [-5.84, 6.68, 14.24], [-5.84, 6.36, 16.19], [-1.95, 12.84, 16.19], [-3.9, 14.94, 16.19], [-3.9, 12.41, 18.14], [-5.84, 6.68, 18.14], [-5.84, 6.35, 20.09], [-1.98, 12.85, 20.11], [-3.89, 14.97, 20.04], [-3.74, 12.45, 22.19], [-5.97, 6.67, 22.09], [-5.79, 6.47, 24.09], [-2.09, 12.99, 24.28], [-4.02, 15.06, 24.12], [-3.89, 16.36, 6.52], [-5.85, 10.85, 6.51], [-5.84, 10.48, 8.36], [-5.85, 8.7, 8.37], [-0.0, 2.58, 8.39], [-3.89, 16.52, 10.39], [-5.85, 10.82, 10.36], [-5.84, 10.5, 12.3], [-5.84, 8.71, 12.3], [0.0, 2.54, 12.3], [0.0, 0.02, 14.24], [-5.84, 10.81, 14.24], [-5.84, 10.5, 16.19], [-5.84, 8.71, 16.19], [0.0, 2.54, 16.19], [0.0, 0.02, 18.14], [-5.84, 10.81, 18.14], [-5.8, 10.46, 20.04], [-5.85, 8.69, 20.07], [0.02, 2.57, 20.04], [-7.74, 8.29, 22.13], [-5.81, 10.78, 21.98], [-5.77, 10.59, 23.79], [-6.05, 8.83, 24.05], [0.18, 2.85, 24.04], [0.01, 3.96, 6.52], [1.95, 6.71, 6.51], [1.95, 6.35, 8.36], [1.94, 4.57, 8.37], [-0.0, 6.71, 8.39], [0.01, 4.12, 10.39], [1.94, 6.69, 10.36], [1.95, 6.36, 12.3], [1.95, 4.58, 12.3], [-0.0, 6.68, 12.3], [-0.0, 4.15, 14.24], [1.95, 6.68, 14.24], [1.95, 6.36, 16.19], [1.95, 4.58, 16.19], [-0.0, 6.68, 16.19], [-0.0, 4.15, 18.14], [1.95, 6.68, 18.14], [2.01, 6.42, 20.07], [1.96, 4.63, 20.1], [0.0, 6.68, 20.16], [0.14, 4.33, 21.76], [2.05, 6.72, 22.04], [1.97, 6.24, 23.92], [-5.65, 12.78, 23.98], [-0.03, 6.42, 23.5], [0.01, 8.09, 6.52], [-1.95, 2.58, 6.51], [-1.94, 2.21, 8.36], [1.94, 8.7, 8.37], [-0.0, 10.84, 8.39], [0.01, 8.25, 10.39], [-1.95, 2.56, 10.36], [-1.95, 2.23, 12.3], [1.95, 8.71, 12.3], [0.0, 10.81, 12.3], [-0.0, 8.28, 14.24], [-1.95, 2.54, 14.24], [-1.95, 2.23, 16.19], [1.95, 8.71, 16.19], [0.0, 10.81, 16.19], [-0.0, 8.28, 18.14], [-1.95, 2.54, 18.14], [-1.98, 2.25, 20.07], [1.93, 8.73, 20.07], [-0.0, 10.79, 20.08], [0.01, 8.29, 21.99], [-1.88, 2.57, 22.01], [-1.58, 2.68, 23.8], [2.14, 9.32, 24.44], [-0.25, 10.81, 24.08], [-2.5, 10.49, 47.25], [-1.73, 8.48, 46.49], [-0.95, 12.36, 46.37], [0.56, 3.19, 46.11], [-1.9, 11.25, 46.05], [-1.95, 2.4, 46.03], [-5.13, 10.66, 45.85], [0.61, 5.68, 45.39], [0.51, 7.81, 46.14], [-4.92, 6.53, 45.31], [-1.19, 10.16, 45.14], [-0.74, 2.93, 45.3], [-3.77, 8.81, 45.39], [-6.23, 8.65, 45.11], [-1.68, 6.88, 44.96], [-3.31, 4.93, 44.96], [-3.11, 11.75, 45.18], [-1.07, 4.37, 44.75], [-4.91, 7.95, 44.78], [-5.38, 13.12, 44.28], [0.91, 9.43, 44.29], [-2.94, 13.81, 44.16], [-0.56, 2.08, 44.01], [-1.26, 7.01, 43.48], [-5.29, 10.72, 43.51], [0.67, 11.48, 43.26], [-3.0, 10.0, 43.32], [-4.73, 7.97, 43.24], [0.22, 6.58, 43.34], [-2.17, 6.06, 42.71], [-5.29, 12.18, 43.04], [-1.05, 13.25, 42.98], [-1.35, 8.44, 42.95], [-4.01, 15.37, 42.9], [-6.87, 9.11, 42.82], [-1.09, 4.04, 42.4], [-3.93, 12.46, 42.38], [-0.37, 12.06, 42.28], [1.35, 4.17, 42.07], [1.47, 8.87, 41.98], [-1.43, 11.04, 41.85], [1.92, 6.56, 41.59], [-3.97, 6.7, 41.43], [-0.7, 2.21, 41.12], [-3.51, 4.34, 41.07], [-3.37, 9.16, 41.02], [2.21, 9.38, 40.73], [-5.88, 9.1, 40.68], [-1.0, 9.08, 40.63], [-2.89, 12.39, 40.27], [-1.92, 14.42, 40.22], [-0.71, 4.79, 40.13], [2.96, 8.21, 40.09], [-4.52, 9.4, 40.03], [0.21, 7.14, 40.04], [-2.27, 6.73, 39.83], [-5.0, 13.6, 39.78], [0.99, 3.25, 39.76], [1.14, 9.88, 39.74], [-4.52, 10.86, 39.56], [-0.87, 6.18, 39.51], [-1.35, 11.23, 38.97], [-6.79, 7.68, 38.87], [-2.85, 3.78, 38.89], [-4.39, 8.5, 38.79], [-4.88, 13.55, 38.25], [-1.23, 8.87, 38.21], [-6.89, 9.84, 38.02], [1.05, 8.21, 38.0], [-0.75, 6.13, 37.98], [-3.48, 13.0, 37.93], [1.84, 4.32, 37.72], [-1.23, 10.33, 37.73], [-0.92, 3.25, 37.67], [2.75, 6.67, 37.63], [-3.82, 5.31, 37.55], [-2.86, 7.34, 37.49], [-4.75, 10.64, 37.13], [0.13, 10.63, 37.08], [-0.17, 2.08, 37.03], [-2.38, 10.57, 36.74], [-6.13, 7.12, 36.69], [2.73, 9.25, 36.64], [-1.78, 13.06, 36.3], [0.12, 4.93, 36.18], [-4.4, 8.75, 35.84], [0.57, 2.61, 35.79], [0.72, 7.42, 35.74], [-5.39, 7.64, 35.45], [-1.79, 7.36, 35.4], [3.09, 7.35, 35.35], [1.19, 10.65, 34.99], [-1.74, 4.42, 34.94], [-4.41, 11.32, 34.85], [-4.64, 6.48, 34.81], [-0.43, 7.66, 34.75], [-3.5, 13.67, 34.76], [1.82, 5.0, 34.55], [-0.91, 11.87, 34.5], [-2.72, 9.78, 34.48], [-6.46, 8.15, 34.46], [-0.44, 9.12, 34.28], [-4.58, 12.71, 34.23], [2.73, 9.49, 33.69], [-2.71, 5.95, 33.59], [-6.56, 10.31, 33.61], [-0.31, 6.77, 33.51], [-0.79, 11.81, 32.98], [2.85, 7.14, 32.93], [-2.81, 8.11, 32.74], [-2.66, 14.74, 32.72], [-4.45, 12.66, 32.7], [0.6, 11.26, 32.65], [-1.87, 10.85, 32.44], [2.85, 8.6, 32.45], [-4.63, 9.78, 32.39], [-0.96, 13.2, 32.35], [0.26, 3.58, 32.27], [1.23, 5.61, 32.21], [-0.67, 8.91, 31.85], [-7.48, 8.9, 31.8], [-3.88, 8.62, 31.75], [1.7, 8.83, 31.46], [-2.2, 5.52, 31.41], [-4.91, 7.55, 31.35], [-1.64, 3.07, 31.09], [-3.54, 11.46, 30.88], [-0.28, 6.99, 30.64], [-3.1, 9.1, 30.51], [-2.94, 13.82, 30.32], [-1.29, 5.92, 30.23], [2.34, 5.66, 30.1], [-4.42, 5.69, 30.14], [-6.47, 8.87, 29.67], [-5.42, 10.84, 29.82], [-0.28, 9.53, 29.4], [-0.54, 4.66, 29.81], [-4.11, 14.09, 29.34], [0.36, 11.93, 29.73], [-1.99, 11.24, 28.91], [-0.73, 1.87, 29.38], [1.44, 7.92, 29.2], [-2.24, 6.42, 29.11], [-4.05, 15.53, 28.8], [-0.47, 10.96, 28.88], [-4.86, 7.99, 28.27], [1.28, 4.03, 28.56], [-2.44, 8.62, 28.29], [-4.13, 13.06, 28.19], [-0.68, 1.97, 27.84], [-4.8, 5.54, 27.78], [0.77, 6.0, 27.76], [-2.51, 4.91, 27.32], [-0.02, 11.19, 27.41], [-7.03, 9.83, 27.43], [2.22, 9.21, 27.28], [-4.71, 6.96, 27.15], [-0.46, 8.01, 27.12], [-0.92, 3.37, 27.31], [-2.15, 10.28, 26.01], [-2.4, 12.39, 26.83], [3.83, 8.3, 25.83], [-3.33, 7.12, 26.55], [0.16, 6.71, 26.59], [-5.87, 6.97, 26.09], [-0.95, 5.94, 25.86], [0.41, 9.59, 25.89], [1.33, 7.04, 25.61]], "relaxed_positions_A": [[0.01, 12.23, 6.52], [-1.95, 6.71, 6.51], [-1.94, 6.35, 8.36], [-1.95, 4.57, 8.37], [-3.9, 6.71, 8.39], [0.01, 12.38, 10.39], [-1.95, 6.69, 10.36], [-1.95, 6.36, 12.3], [-1.95, 4.58, 12.3], [-3.9, 6.68, 12.3], [-3.9, 4.15, 14.24], [-1.95, 6.68, 14.24], [-1.95, 6.36, 16.19], [-1.95, 4.58, 16.19], [-3.9, 6.68, 16.19], [-3.9, 4.15, 18.14], [-1.95, 6.68, 18.14], [-1.98, 6.34, 20.1], [-1.91, 4.57, 20.04], [-3.93, 6.67, 20.08], [-0.12, 12.48, 22.46], [-2.08, 6.57, 22.02], [-1.82, 6.36, 23.99], [-2.2, 4.53, 24.09], [-3.97, 6.6, 23.88], [-3.89, 8.09, 6.52], [-1.95, 10.85, 6.51], [-1.94, 10.48, 8.36], [-1.95, 8.7, 8.37], [-3.9, 10.84, 8.39], [-3.89, 8.25, 10.39], [-1.95, 10.82, 10.36], [-1.95, 10.5, 12.3], [-1.95, 8.71, 12.3], [-3.9, 10.81, 12.3], [-3.9, 8.28, 14.24], [-1.95, 10.81, 14.24], [-1.95, 10.5, 16.19], [-1.95, 8.71, 16.19], [-3.9, 10.81, 16.19], [-3.9, 8.28, 18.14], [-1.95, 10.81, 18.14], [-1.94, 10.5, 20.11], [-1.93, 8.71, 20.12], [-3.89, 10.8, 20.04], [-3.89, 8.18, 22.09], [-2.05, 10.71, 22.09], [-2.04, 10.22, 23.99], [-1.84, 8.44, 23.99], [-3.91, 10.72, 24.05], [-3.89, 12.23, 6.52], [-5.85, 6.71, 6.51], [-5.84, 6.35, 8.36], [-1.95, 12.84, 8.37], [-3.9, 14.98, 8.39], [-3.89, 12.38, 10.39], [-5.85, 6.69, 10.36], [-5.84, 6.36, 12.3], [-1.95, 12.84, 12.3], [-3.9, 14.94, 12.3], [-3.9, 12.41, 14.24], [-5.84, 6.68, 14.24], [-5.84, 6.36, 16.19], [-1.95, 12.84, 16.19], [-3.9, 14.94, 16.19], [-3.9, 12.41, 18.14], [-5.84, 6.68, 18.14], [-5.85, 6.34, 20.09], [-1.98, 12.84, 20.11], [-3.89, 14.97, 20.04], [-3.76, 12.45, 22.2], [-5.97, 6.67, 22.08], [-5.79, 6.48, 24.08], [-2.09, 13.0, 24.29], [-4.03, 15.07, 24.11], [-3.89, 16.36, 6.52], [-5.85, 10.85, 6.51], [-5.84, 10.48, 8.36], [-5.85, 8.7, 8.37], [-0.0, 2.58, 8.39], [-3.89, 16.52, 10.39], [-5.85, 10.82, 10.36], [-5.84, 10.5, 12.3], [-5.84, 8.71, 12.3], [0.0, 2.54, 12.3], [0.0, 0.02, 14.24], [-5.84, 10.81, 14.24], [-5.84, 10.5, 16.19], [-5.84, 8.71, 16.19], [0.0, 2.54, 16.19], [0.0, 0.02, 18.14], [-5.84, 10.81, 18.14], [-5.81, 10.46, 20.04], [-5.84, 8.7, 20.08], [0.02, 2.56, 20.05], [-7.75, 8.3, 22.1], [-5.79, 10.79, 21.99], [-5.77, 10.58, 23.8], [-6.06, 8.83, 24.04], [0.19, 2.86, 24.04], [0.01, 3.96, 6.52], [1.95, 6.71, 6.51], [1.95, 6.35, 8.36], [1.94, 4.57, 8.37], [-0.0, 6.71, 8.39], [0.01, 4.12, 10.39], [1.94, 6.69, 10.36], [1.95, 6.36, 12.3], [1.95, 4.58, 12.3], [0.0, 6.68, 12.3], [0.0, 4.15, 14.24], [1.95, 6.68, 14.24], [1.95, 6.36, 16.19], [1.95, 4.58, 16.19], [0.0, 6.68, 16.19], [0.0, 4.15, 18.14], [1.95, 6.68, 18.14], [2.01, 6.41, 20.07], [1.96, 4.63, 20.11], [0.0, 6.67, 20.17], [0.13, 4.36, 21.79], [2.05, 6.73, 22.03], [1.96, 6.26, 23.91], [-5.66, 12.8, 23.96], [-0.04, 6.41, 23.49], [0.01, 8.09, 6.52], [-1.95, 2.58, 6.51], [-1.94, 2.21, 8.36], [1.94, 8.7, 8.37], [-0.0, 10.84, 8.39], [0.01, 8.25, 10.39], [-1.95, 2.56, 10.36], [-1.95, 2.23, 12.3], [1.95, 8.71, 12.3], [0.0, 10.81, 12.3], [0.0, 8.28, 14.24], [-1.95, 2.54, 14.24], [-1.95, 2.23, 16.19], [1.95, 8.71, 16.19], [0.0, 10.81, 16.19], [0.0, 8.28, 18.14], [-1.95, 2.54, 18.14], [-1.97, 2.26, 20.06], [1.93, 8.73, 20.08], [-0.0, 10.79, 20.09], [0.01, 8.29, 21.98], [-1.89, 2.6, 22.01], [-1.57, 2.7, 23.8], [2.14, 9.33, 24.42], [-0.28, 10.79, 24.09], [-2.5, 10.49, 47.24], [-1.73, 8.48, 46.49], [-0.94, 12.36, 46.36], [0.56, 3.19, 46.1], [-1.9, 11.25, 46.05], [-1.94, 2.41, 46.02], [-5.13, 10.66, 45.85], [0.62, 5.68, 45.38], [0.51, 7.82, 46.14], [-4.92, 6.53, 45.3], [-1.19, 10.17, 45.14], [-0.73, 2.93, 45.29], [-3.77, 8.81, 45.38], [-6.23, 8.66, 45.1], [-1.68, 6.89, 44.96], [-3.31, 4.94, 44.95], [-3.11, 11.75, 45.17], [-1.07, 4.37, 44.75], [-4.91, 7.95, 44.77], [-5.38, 13.12, 44.27], [0.91, 9.43, 44.28], [-2.93, 13.81, 44.15], [-0.55, 2.09, 44.01], [-1.25, 7.01, 43.47], [-5.29, 10.72, 43.5], [0.68, 11.48, 43.25], [-3.0, 10.0, 43.31], [-4.72, 7.97, 43.23], [0.23, 6.58, 43.34], [-2.17, 6.06, 42.7], [-5.28, 12.18, 43.04], [-1.04, 13.25, 42.98], [-1.35, 8.45, 42.94], [-4.01, 15.37, 42.9], [-6.87, 9.12, 42.81], [-1.09, 4.05, 42.39], [-3.92, 12.47, 42.37], [-0.36, 12.06, 42.28], [1.35, 4.17, 42.06], [1.47, 8.87, 41.98], [-1.43, 11.05, 41.85], [1.93, 6.56, 41.58], [-3.96, 6.7, 41.42], [-0.69, 2.22, 41.11], [-3.51, 4.34, 41.06], [-3.36, 9.16, 41.01], [2.21, 9.38, 40.73], [-5.87, 9.1, 40.67], [-0.99, 9.08, 40.63], [-2.89, 12.39, 40.26], [-1.92, 14.42, 40.21], [-0.7, 4.79, 40.12], [2.97, 8.21, 40.08], [-4.51, 9.4, 40.02], [0.21, 7.14, 40.04], [-2.26, 6.73, 39.83], [-4.99, 13.6, 39.78], [0.99, 3.25, 39.75], [1.15, 9.88, 39.73], [-4.52, 10.86, 39.55], [-0.87, 6.18, 39.5], [-1.35, 11.23, 38.96], [-6.79, 7.68, 38.86], [-2.85, 3.78, 38.89], [-4.39, 8.51, 38.78], [-4.87, 13.55, 38.25], [-1.23, 8.87, 38.2], [-6.89, 9.84, 38.02], [1.05, 8.21, 37.99], [-0.74, 6.13, 37.97], [-3.48, 13.0, 37.92], [1.84, 4.32, 37.71], [-1.23, 10.33, 37.72], [-0.91, 3.25, 37.67], [2.75, 6.67, 37.62], [-3.82, 5.31, 37.54], [-2.85, 7.34, 37.48], [-4.75, 10.65, 37.12], [0.13, 10.63, 37.07], [-0.17, 2.09, 37.02], [-2.38, 10.57, 36.74], [-6.13, 7.12, 36.69], [2.74, 9.25, 36.63], [-1.78, 13.06, 36.29], [0.13, 4.94, 36.18], [-4.4, 8.75, 35.83], [0.57, 2.61, 35.78], [0.72, 7.43, 35.73], [-5.39, 7.65, 35.45], [-1.79, 7.36, 35.4], [3.09, 7.35, 35.35], [1.2, 10.66, 34.98], [-1.73, 4.42, 34.93], [-4.41, 11.33, 34.85], [-4.64, 6.48, 34.8], [-0.43, 7.66, 34.74], [-3.5, 13.67, 34.76], [1.82, 5.0, 34.55], [-0.91, 11.87, 34.5], [-2.72, 9.79, 34.47], [-6.46, 8.15, 34.45], [-0.43, 9.13, 34.27], [-4.57, 12.71, 34.22], [2.73, 9.5, 33.68], [-2.7, 5.95, 33.58], [-6.56, 10.31, 33.61], [-0.31, 6.77, 33.5], [-0.79, 11.82, 32.97], [2.86, 7.14, 32.92], [-2.81, 8.11, 32.74], [-2.65, 14.74, 32.71], [-4.45, 12.66, 32.69], [0.61, 11.27, 32.64], [-1.87, 10.85, 32.43], [2.85, 8.6, 32.44], [-4.62, 9.79, 32.39], [-0.96, 13.2, 32.34], [0.27, 3.58, 32.26], [1.23, 5.61, 32.2], [-0.66, 8.91, 31.84], [-7.47, 8.9, 31.79], [-3.87, 8.62, 31.74], [1.7, 8.84, 31.46], [-2.2, 5.52, 31.39], [-4.9, 7.55, 31.34], [-1.64, 3.07, 31.08], [-3.54, 11.46, 30.87], [-0.28, 7.0, 30.62], [-3.1, 9.1, 30.5], [-2.94, 13.83, 30.31], [-1.29, 5.92, 30.22], [2.34, 5.67, 30.08], [-4.42, 5.7, 30.13], [-6.47, 8.86, 29.67], [-5.43, 10.85, 29.81], [-0.27, 9.54, 29.4], [-0.53, 4.66, 29.81], [-4.11, 14.1, 29.32], [0.38, 11.94, 29.69], [-1.98, 11.25, 28.9], [-0.73, 1.86, 29.37], [1.44, 7.92, 29.19], [-2.23, 6.41, 29.09], [-4.04, 15.53, 28.78], [-0.46, 10.97, 28.86], [-4.87, 7.98, 28.27], [1.28, 4.04, 28.55], [-2.44, 8.62, 28.28], [-4.13, 13.05, 28.18], [-0.67, 1.98, 27.83], [-4.79, 5.54, 27.76], [0.77, 6.0, 27.74], [-2.52, 4.91, 27.3], [-0.03, 11.18, 27.39], [-7.02, 9.85, 27.42], [2.23, 9.21, 27.26], [-4.72, 6.96, 27.14], [-0.46, 8.01, 27.14], [-0.91, 3.38, 27.31], [-2.17, 10.25, 26.01], [-2.39, 12.38, 26.81], [3.85, 8.32, 25.81], [-3.33, 7.13, 26.55], [0.15, 6.72, 26.58], [-5.87, 6.98, 26.08], [-0.97, 5.97, 25.85], [0.41, 9.57, 25.87], [1.31, 7.07, 25.6]], "largest_force_eV_per_A": 0.022}, "notes_on_the_results": {"warnings": ["Ca₅P₃O₁₂F's bare levels, and so the dipole, are those of its partly filled plane, and may be far from a real surface's. So may the line-up, where the crystals hardly bond.", "The joined cell has rearranged, moving an atom of F in Ca₅P₃O₁₂F by 1.6 Å, and another search could end elsewhere.", "The crystals have begun to react or mix, and the values include that. These atoms have lost at least half of their shortest bonds to their own crystal, and are bonded to the other: 1 O of PbTiO₃ (from Ti to Ca).", "Alone, the slab of Ca₅P₃O₁₂F has rearranged, moving an atom of F by 1.4 Å, much as in the joined cell. Its bare levels are that slab's, and the work is measured against it."]}, "run_times": ["structure search with the learned potential PET-MAD and D3 (318 atoms): 1,572 s on 16 vCPUs (AMD EPYC).", "r²SCAN+rVV10 potentials and edges of a bulk crystal in our DFT code, 2 runs (5 to 42 atoms): 4 to 20 s each on 16 vCPUs (AMD EPYC).", "HSE06 band edges of a bulk crystal in our DFT code (5 atoms): 10 s on 16 vCPUs (AMD EPYC).", "HSE06 band edges of a bulk crystal in our DFT code (42 atoms): 17 s on 60 vCPUs (AMD EPYC).", "r²SCAN+rVV10 relaxation of a slab in our DFT code, 5 runs (150 to 318 atoms): 93 to 1,714 s each on 16 vCPUs (AMD EPYC).", "r²SCAN+rVV10 single point of a slab in our DFT code, 2 runs (318 atoms): 323 to 335 s each on 60 vCPUs (AMD EPYC).", "r²SCAN+rVV10 single point of a slab in our DFT code, 3 runs (150 to 168 atoms): 100 to 130 s each on 16 vCPUs (AMD EPYC)."]}